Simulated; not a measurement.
{"formula": "MgZrAu", "space_group": "P6_3/mmc", "property": "Bader charges", "method": {"name": "r²SCAN, with Bader's analysis of the density", "program": "our DFT code", "known_error": "In our tests on over 100 crystals, our DFT code's and VASP's mean charges of an element differed by 0.01 e in the median, and by about 0.3 e at most, in perchlorates, where our DFT code's match a calculation with all the electrons."}, "notes": ["A Bader charge is not an oxidation state: in a salt it's usually smaller, and in an alloy it also counts how the atoms share the space.", "Our own script averages the atoms' charges, and gives any maximum of the density on a bond between two like atoms of a non-metal or metalloid to those atoms.", "Electrons between the atoms, as in an electride, count as an atom's unless the density has a maximum there.", "The values leave out spin–orbit coupling."], "structure": {"cell": {"a": 4.819, "c": 5.885}, "sites": [["Mg", "2a", 0, 0, 0], ["Zr", "2c", "1/3", "2/3", 0.25], ["Au", "2d", "1/3", "2/3", 0.75]], "relaxed_in": "r²SCAN", "starting_structure": "a guess, made by putting other elements into another crystal's structure, and relaxing or resizing it with learned potentials"}, "values": {"mean_charges_e": {"Mg": 1.48, "Zr": 1.49, "Au": -2.97}, "mean_basin_volumes_Å3": {"Mg": 6.7, "Zr": 16.0, "Au": 36.6}}, "ground_state": {"method": "r²SCAN", "program": "our DFT code", "energy_above_hull_meV_per_atom": 0, "magnetic_order": "none"}, "notes_on_the_results": {"notes": ["The remaining notes are on the crystal's structure and ground state.", "The crystal's relaxation began in space group Pnma with 12 atoms in the primitive cell, and ended within 0.03 Å of the higher symmetry of space group P6_3/mmc."]}, "run_times": {"this_property": ["Our DFT code, r²SCAN single point with Bader charges (6 atoms, 900 k-points): 13 s on 4 vCPUs (AMD EPYC)."]}}